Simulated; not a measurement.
{"subject": "Diffusion of H along the coincidence interface of Cu(111) with Ru(0001)", "series": ["Solutes and the host's own atoms diffusing along the coincidence interface of Cu(111) with Ru(0001), in which the moving element changes", "Diffusion of H along interfaces of Cu (fcc), in which the liner or cap changes"], "method": "Plane-wave PAW r²SCAN, at a cutoff of 510 eV, with no spin–orbit coupling, zero-point energy, tunnelling or entropy. The periodic cell has 139 sites and one defect, 9.1 Å from its images. Its size is fixed, as are the atoms at its second interface, 14.7 Å away through the Cu and 8.7 Å on the other side. The perfect crystal's cell has 108 sites, and meshes that are about as dense. A learned potential proposed the defect's forms and the hops between them, some of several atoms at once, from 4.5 Å into the Cu, where heights are negative, to 1.0 Å beyond the interface. The guest wasn't tried on the sites of the Ru or inside that, where it may lie lower. An optimiser of ours then relaxed on r²SCAN's forces the forms that might be lowest, and the forms and saddles of the lowest routes, aiming at 0.03 eV/Å, on 6 k-points and with a Gaussian smearing of 0.25 eV. Those runs had no spin. Hops in which atoms pass from site to site in a ring round the cell were left out. Each relaxed hop was traced from end to end, in steps that move no atom by more than about 0.7 Å, so a short one may have no points but its ends and its top. No frequencies were calculated. Each energy is a single point on 35 k-points, with a search for lower electronic states, extrapolated from a smearing of 0.15 eV. There the program solves a few k-points and interpolates to the rest, and the search's trials take a coarser mesh. The other methods are such single points on r²SCAN's deciding structures, on 35 k-points, scaled to their own volume of Cu: PBEsol (480 eV, lengths × 0.9964) and RPBE (480 eV, lengths × 1.0269). Lengths, charges and moments are r²SCAN's. A route is a chain of hops that carries H on without end, at least partly along the named direction, and its migration barrier is its highest point over that defect's lowest form. Each activation energy counts from the lowest state in its own cell, so where the interface binds the mover it can have a higher one than the crystal and still carry more. An activation energy adds the cost of forming that defect from the lowest state of H in the same cell, with the host's atoms taken from or given to the perfect crystal. H was made to travel only as an interstitial.", "known_errors": "In random cases without a gap, a second search, twice as hard and on another potential, changed the easiest direction's value by 0.03 eV on average (2% of the mean value), and by over 0.1 eV in 4 of 32, and the other direction's by 0.02 eV on average (1% of the mean value), and by over 0.1 eV in 3 of 32. In tests, mostly of metals' grain boundaries, a new search in a cell of about twice the area changed the easiest direction's value by 0.15 eV on average (8% of the mean value), and by over 0.1 eV in 7 of 12, and the other direction's by 0.13 eV on average (6% of the mean value), and by over 0.1 eV in 3 of 11. One ordered boundary or interface at 0 K isn't a real one, which is more disordered and has many routes.", "lab_check": "This sort missed its lab check, of activation energies along wires' interfaces. Differences between liners or caps were off by 0.39 eV, or 128% of their measured size. Real liners and caps are often amorphous, and ours are crystals.", "clean_interface": {"method": "r²SCAN", "surface_cells_of_wire_and_partner": [13, 12], "angle_between_their_shortest_lattice_vectors_deg": 16.1, "wire_strain_percent": 0, "partner_principal_strains_percent": [-2.7, -2.7], "wire_thickness_A": 14.7, "partner_thickness_A": 8.7, "wire_atoms_in_a_full_layer": 13, "wire_atoms_added_at_the_interface": 0, "wires_outer_layers": [{"atoms": 13, "spacing_from_the_partners_first_layer_A": 2.29}], "pairs_across_the_interface": {"Cu-Ru": {"shortest_A": 2.47, "within_3.34_A": {"pairs_per_nm2": 58.4, "mean_A": 2.85}}}, "work_of_separation_J_m2": 3.27, "work_of_parting_one_layer_within_the_wire_J_m2": 3.22, "found_by": "learned potentials' searches over translations and the number of the wire's atoms, with the lowest forms relaxed in r²SCAN. The orientation and termination were chosen, and the interface was kept sharp."}, "in_the_perfect_crystal": [{"defect": "H on a site", "searched": {"PET-MAD": {"starts": 5, "forms": 1}, "r²SCAN": {"forms": 1}}, "forms": [{"form": "A", "H": {"neighbours_A": {"Cu": [1.69, 1.69, 1.69]}, "next_atom_beyond_those_A": 2.79, "Voronoi_volume_A3": 10.0, "from_the_nearest_Cu_site_A": 1.2, "Bader_charge_e": -0.24}, "over_the_lowest_form_eV": {"r²SCAN": 0.0}}], "lowest_form_over_the_lowest_state_of_H_here_eV": {"r²SCAN": 0.96, "PBEsol": 1.08, "RPBE": 0.84}}, {"defect": "H as an interstitial", "searched": {"PET-MAD": {"starts": 23, "forms": 2, "paths": 8}, "r²SCAN": {"forms": 2, "paths": 1}}, "forms": [{"form": "A", "H": {"neighbours_A": {"Cu": [1.83, 1.83, 1.83, 1.83, 1.83, 1.83]}, "next_atom_beyond_those_A": 3.11, "Voronoi_volume_A3": 6.1, "Bader_charge_e": -0.28}, "over_the_lowest_form_eV": {"r²SCAN": 0.0}}, {"form": "B", "H": {"neighbours_A": {"Cu": [1.64, 1.64, 1.64, 1.64]}, "next_atom_beyond_those_A": 2.98, "Voronoi_volume_A3": 7.0, "Bader_charge_e": -0.3}, "over_the_lowest_form_eV": {"r²SCAN": 0.21}}], "lowest_form_over_the_lowest_state_of_H_here_eV": {"r²SCAN": 0.0, "PBEsol": 0.0, "RPBE": 0.0}, "main_hops": [{"hop": 1, "between_forms": ["A", "B"], "atoms_that_move_A": [["H", 1.54]], "H_at_the_top": {"neighbours_A": {"Cu": [1.59, 1.59, 1.59]}, "next_atom_beyond_those_A": 2.13, "Voronoi_volume_A3": 6.9, "Bader_charge_e": -0.27}, "top_over_its_two_ends_eV": {"r²SCAN": [0.36, 0.15]}, "top_over_the_lowest_form_eV": {"r²SCAN": 0.36}}], "lowest_route_in_any_direction": {"hops_in_a_repeat": 2, "repeat_A": 2.53, "highest_hop": 1, "migration_barrier_eV": {"r²SCAN": 0.36, "PBEsol": 0.4, "RPBE": 0.31}}}], "at_the_interface": [{"defect": "H on a site", "searched": {"PET-MAD": {"starts": 26, "forms": 13}, "r²SCAN": {"forms": 1}}, "forms": [{"form": "A", "H": {"height_A": -0.03, "neighbours_A": {"Cu": [1.93, 1.93, 1.93], "Ru": [1.93, 1.93, 1.93]}, "next_atom_beyond_those_A": 3.21, "Voronoi_volume_A3": 7.2, "from_the_nearest_Cu_site_A": 1.05, "Bader_charge_e": -0.26}, "host_atoms_well_off_their_sites": 7, "over_the_lowest_form_eV": {"r²SCAN": 0.0}}], "lowest_form_over_the_lowest_state_of_H_here_eV": {"r²SCAN": 0.12, "PBEsol": 0.1, "RPBE": 0.08}}, {"defect": "H as an interstitial", "searched": {"PET-MAD": {"starts": 105, "forms": 42, "paths": 583}, "r²SCAN": {"forms": 10, "paths": 8, "further_tops_looked_at": 16}}, "forms": [{"form": "A", "H": {"height_A": 0.07, "neighbours_A": {"Ru": [1.9, 1.9, 1.9], "Cu": [1.99, 2.01, 2.02]}, "next_atom_beyond_those_A": 3.16, "Voronoi_volume_A3": 7.9, "Bader_charge_e": -0.25}, "over_the_lowest_form_eV": {"r²SCAN": 0.0}}, {"form": "B", "H": {"height_A": 0.11, "neighbours_A": {"Cu": [1.85, 2.03, 2.3], "Ru": [1.86, 1.87, 1.88]}, "next_atom_beyond_those_A": 2.91, "Voronoi_volume_A3": 7.8, "Bader_charge_e": -0.24}, "over_the_lowest_form_eV": {"r²SCAN": 0.05}}, {"form": "C", "H": {"height_A": 0.05, "neighbours_A": {"Ru": [1.9, 1.9, 1.9], "Cu": [1.93, 1.94, 1.95]}, "next_atom_beyond_those_A": 3.09, "Voronoi_volume_A3": 7.1, "Bader_charge_e": -0.25}, "over_the_lowest_form_eV": {"r²SCAN": 0.09}}, {"form": "D", "H": {"height_A": 0.1, "neighbours_A": {"Cu": [1.81, 1.94, 2.24], "Ru": [1.84, 1.88, 1.89]}, "next_atom_beyond_those_A": 2.95, "Voronoi_volume_A3": 7.2, "Bader_charge_e": -0.24}, "over_the_lowest_form_eV": {"r²SCAN": 0.13}}, {"form": "E", "H": {"height_A": 0.15, "neighbours_A": {"Cu": [1.74, 2.26, 2.32], "Ru": [1.85, 1.85, 1.87]}, "next_atom_beyond_those_A": 2.95, "Voronoi_volume_A3": 7.8, "Bader_charge_e": -0.26}, "over_the_lowest_form_eV": {"r²SCAN": 0.13}}, {"form": "F", "H": {"height_A": 0.13, "neighbours_A": {"Cu": [1.72, 2.14, 2.28], "Ru": [1.82, 1.87, 1.89]}, "next_atom_beyond_those_A": 2.95, "Voronoi_volume_A3": 7.4, "Bader_charge_e": -0.26}, "over_the_lowest_form_eV": {"r²SCAN": 0.16}}, {"form": "G", "H": {"height_A": 0.24, "neighbours_A": {"Cu": [1.67], "Ru": [1.79, 1.81, 1.83]}, "next_atom_beyond_those_A": 2.32, "Voronoi_volume_A3": 7.8, "Bader_charge_e": -0.26}, "over_the_lowest_form_eV": {"r²SCAN": 0.28}}], "lowest_form_over_the_lowest_state_of_H_here_eV": {"r²SCAN": 0.0, "PBEsol": 0.0, "RPBE": 0.0}, "main_hops": [{"hop": 1, "between_forms": ["D", "F"], "atoms_that_move_A": [["H", 1.42]], "H_at_the_top": {"height_A": -0.04, "neighbours_A": {"Cu": [1.75, 1.85], "Ru": [1.8, 1.82]}, "next_atom_beyond_those_A": 2.4, "Voronoi_volume_A3": 7.4, "Bader_charge_e": -0.23}, "top_over_its_two_ends_eV": {"r²SCAN": [0.1, 0.07]}, "top_over_the_lowest_form_eV": {"r²SCAN": 0.23}}, {"hop": 2, "between_forms": ["G", "F"], "atoms_that_move_A": [["H", 1.46]], "H_at_the_top": {"height_A": 0.07, "neighbours_A": {"Cu": [1.66, 1.96], "Ru": [1.76, 1.8, 2.21]}, "next_atom_beyond_those_A": 2.58, "Voronoi_volume_A3": 7.6, "Bader_charge_e": -0.25}, "top_over_its_two_ends_eV": {"r²SCAN": [0.04, 0.15]}, "top_over_the_lowest_form_eV": {"r²SCAN": 0.32}}, {"hop": 3, "between_forms": ["D", "E"], "atoms_that_move_A": [["H", 1.61]], "H_at_the_top": {"height_A": 0.03, "neighbours_A": {"Cu": [1.65], "Ru": [1.73, 1.8]}, "next_atom_beyond_those_A": 2.2, "Voronoi_volume_A3": 7.8, "Bader_charge_e": -0.23}, "top_over_its_two_ends_eV": {"r²SCAN": [0.21, 0.21]}, "top_over_the_lowest_form_eV": {"r²SCAN": 0.34}}, {"hop": 4, "between_forms": ["G", "C"], "atoms_that_move_A": [["H", 1.51]], "H_at_the_top": {"height_A": 0.08, "neighbours_A": {"Cu": [1.65], "Ru": [1.73, 1.79]}, "next_atom_beyond_those_A": 2.18, "Voronoi_volume_A3": 7.5, "Bader_charge_e": -0.23}, "top_over_its_two_ends_eV": {"r²SCAN": [0.09, 0.27]}, "top_over_the_lowest_form_eV": {"r²SCAN": 0.36}}], "lowest_route_along_[-101]": {"hops_in_a_repeat": 12, "repeat_A": {"[-101]": 2.53, "[1-21]": 8.76}, "highest_hop": 4, "migration_barrier_eV": {"r²SCAN": 0.36, "PBEsol": 0.39, "RPBE": 0.3}}, "lowest_route_along_[1-21]": {"hops_in_a_repeat": 12, "repeat_A": {"[-101]": 2.53, "[1-21]": 8.76}, "highest_hop": 4, "migration_barrier_eV": {"r²SCAN": 0.36, "PBEsol": 0.39, "RPBE": 0.3}}}], "result": {"in the perfect crystal": {"carried_in_r²SCAN_by": "H as an interstitial", "activation_energy_eV": {"r²SCAN": 0.36, "PBEsol": 0.4, "RPBE": 0.31}}, "along [-101]": {"carried_in_r²SCAN_by": "H as an interstitial", "activation_energy_eV": {"r²SCAN": 0.36, "PBEsol": 0.39, "RPBE": 0.3}}, "along [1-21]": {"carried_in_r²SCAN_by": "H as an interstitial", "activation_energy_eV": {"r²SCAN": 0.36, "PBEsol": 0.39, "RPBE": 0.3}}, "segregation_energy_eV_negative_if_bound": {"r²SCAN": -0.34, "PBEsol": -0.34, "RPBE": -0.39}, "easiest_top_over_the_lowest_state_in_the_perfect_crystal_eV": {"r²SCAN": 0.02, "PBEsol": 0.04, "RPBE": -0.09}, "easiest_direction_less_the_perfect_crystal_eV": {"r²SCAN": 0.0, "PBEsol": -0.02, "RPBE": -0.01}, "agreement": "In r²SCAN, PBEsol and RPBE the difference is within 0.05 eV of zero.", "with_the_segregation_energy_counted": {"about": "That difference plus the segregation energy is the change in the activation energy of the flux of H, while it's dilute and in equilibrium with the perfect crystal. A strongly bound one soon fills its sites, and then gains less.", "easiest_direction_less_the_perfect_crystal_eV": {"r²SCAN": -0.34, "PBEsol": -0.36, "RPBE": -0.4}, "agreement": "The methods agree on the sign. In r²SCAN, PBEsol and RPBE that flux has a lower activation energy along the interface. They span 0.06 eV, or 15% of the largest."}, "log10_rates": {"about": "The common logarithm of (kT/h) exp(−E/kT), per second, with that activation energy as E. The prefactor is assumed, and entropies and correlation are left out, so it may be off by a few powers of ten.", "at_100_C": {"easiest direction": {"r²SCAN": 8.0, "PBEsol": 7.6, "RPBE": 8.8, "spread": 1.2}, "perfect crystal": {"r²SCAN": 8.0, "PBEsol": 7.5, "RPBE": 8.7, "spread": 1.2}}, "at_400_C": {"easiest direction": {"r²SCAN": 10.5, "PBEsol": 10.2, "RPBE": 10.9, "spread": 0.7}, "perfect crystal": {"r²SCAN": 10.5, "PBEsol": 10.2, "RPBE": 10.8, "spread": 0.6}}}}, "structures": {"of": "H as an interstitial, at the interface, relaxed in r²SCAN", "cell_A": [[8.8487, 2.1895, 0.0], [-6.3205, 6.5684, 0.0], [0.0, 0.0, 23.3596]], "interface_at_z_A": 11.68, "symbols": "Cu Cu Cu Cu Cu Cu Cu Cu Cu Cu Cu Cu Cu Ru Ru Ru Ru Ru Ru Ru Ru Ru Ru Ru Ru Cu Cu Cu Cu Cu Cu Cu Cu Cu Cu Cu Cu Cu Cu Cu Cu Cu Cu Cu Cu Cu Cu Cu Cu Cu Cu Cu Cu Cu Cu Cu Cu Cu Cu Cu Cu Cu Cu Cu Cu Cu Cu Cu Cu Cu Cu Cu Cu Cu Cu Cu Cu Cu Cu Cu Cu Cu Cu Cu Cu Cu Cu Cu Cu Cu Ru Ru Ru Ru Ru Ru Ru Ru Ru Ru Ru Ru Ru Ru Ru Ru Ru Ru Ru Ru Ru Ru Ru Ru Ru Ru Ru Ru Ru Ru Ru Ru Ru Ru Ru Ru Cu Cu Cu Cu Cu Cu Cu Cu Cu Cu Cu Cu Cu H", "lowest_form_A": [[6.8, 3.75, 21.5], [-3.46, 3.74, 21.6], [-4.78, 5.82, 21.5], [0.41, 1.44, 21.44], [-0.87, 3.7, 21.48], [-2.17, 5.87, 21.46], [3.01, 1.43, 21.48], [1.75, 3.52, 21.5], [0.4, 5.75, 21.46], [5.54, 1.46, 21.46], [4.34, 3.64, 21.6], [2.89, 5.7, 21.6], [1.63, 7.96, 21.48], [-6.3, 6.56, 19.22], [5.71, 5.42, 19.2], [6.29, 2.88, 19.21], [0.62, 6.95, 19.21], [3.18, 6.23, 19.2], [3.74, 3.63, 19.2], [-1.93, 7.63, 19.21], [1.25, 4.4, 19.21], [1.86, 1.82, 19.22], [-3.76, 5.81, 19.21], [-1.25, 5.08, 19.21], [-0.64, 2.51, 19.22], [8.02, 2.89, 0.18], [-2.12, 2.92, 0.22], [-3.4, 5.14, 0.23], [1.68, 0.74, 0.18], [0.39, 2.9, 0.18], [-0.88, 5.1, 0.19], [-2.09, 7.3, 0.19], [2.96, 2.9, 0.22], [1.64, 5.05, 0.23], [0.42, 7.25, 0.19], [5.52, 2.89, 0.23], [4.21, 5.09, 0.28], [2.93, 7.27, 0.22], [-5.89, 6.56, 2.26], [-0.85, 2.16, 2.26], [-2.12, 4.37, 2.27], [-3.37, 6.58, 2.26], [1.67, 2.18, 2.26], [0.4, 4.35, 2.26], [-0.84, 6.55, 2.26], [4.22, 2.18, 2.27], [2.94, 4.36, 2.29], [1.68, 6.54, 2.27], [6.76, 2.16, 2.26], [5.48, 4.36, 2.29], [4.21, 6.56, 2.29], [-2.11, 5.82, 4.32], [2.95, 1.46, 4.32], [1.67, 3.64, 4.34], [0.42, 5.82, 4.32], [5.48, 1.44, 4.32], [4.21, 3.64, 4.34], [2.95, 5.83, 4.34], [1.7, 8.01, 4.32], [6.75, 3.62, 4.34], [-3.37, 3.63, 4.34], [-4.62, 5.83, 4.34], [0.42, 1.44, 4.33], [-0.85, 3.62, 4.33], [-0.84, 5.08, 6.36], [-2.11, 7.29, 6.36], [2.93, 2.92, 6.4], [1.69, 5.1, 6.39], [0.44, 7.29, 6.36], [5.48, 2.9, 6.39], [4.22, 5.09, 6.41], [2.98, 7.29, 6.4], [8.02, 2.9, 6.4], [-2.1, 2.88, 6.4], [-3.36, 5.09, 6.39], [1.7, 0.73, 6.4], [0.41, 2.9, 6.4], [0.44, 4.37, 8.44], [-0.83, 6.55, 8.37], [4.17, 2.18, 8.42], [2.95, 4.39, 8.48], [1.73, 6.6, 8.43], [6.74, 2.18, 8.44], [5.47, 4.34, 8.48], [4.25, 6.54, 8.48], [-5.86, 6.56, 8.49], [-0.84, 2.15, 8.49], [-2.08, 4.31, 8.43], [-3.36, 6.54, 8.44], [1.67, 2.19, 8.49], [7.82, 3.25, 12.82], [4.61, 6.56, 12.83], [5.29, 4.0, 12.83], [-0.38, 8.03, 12.83], [2.12, 7.24, 12.82], [2.74, 4.69, 12.83], [3.38, 2.2, 12.82], [0.21, 5.39, 12.83], [0.82, 2.88, 12.82], [1.47, 0.36, 12.82], [-2.37, 6.21, 12.83], [-1.72, 3.62, 12.83], [2.53, 8.73, 14.94], [5.68, 5.45, 14.96], [6.32, 2.9, 14.94], [0.63, 6.9, 14.92], [3.16, 6.18, 14.96], [3.79, 3.63, 14.96], [-1.9, 7.65, 14.92], [1.26, 4.36, 14.95], [1.89, 1.81, 14.94], [-3.8, 5.82, 14.94], [-1.28, 5.08, 14.92], [-0.64, 2.53, 14.94], [7.79, 3.26, 17.1], [4.64, 6.55, 17.12], [5.26, 3.98, 17.12], [-0.43, 8.0, 17.08], [2.1, 7.28, 17.1], [2.73, 4.73, 17.12], [3.36, 2.17, 17.1], [0.2, 5.46, 17.08], [0.83, 2.9, 17.1], [-4.85, 6.91, 17.1], [-2.32, 6.18, 17.08], [-1.69, 3.63, 17.1], [1.64, 8.13, 10.52], [-3.3, 3.58, 10.57], [-0.7, 3.63, 10.53], [-4.6, 5.76, 10.56], [2.89, 1.33, 10.52], [-2.04, 5.71, 10.39], [5.37, 1.47, 10.39], [1.74, 3.68, 10.56], [4.15, 3.62, 10.57], [0.51, 5.93, 10.4], [6.69, 3.65, 10.56], [2.98, 5.9, 10.58], [0.43, 1.44, 10.6], [-0.85, 6.54, 11.75]], "top_of_the_easiest_route_A": [[6.8, 3.75, 21.5], [-3.46, 3.74, 21.6], [-4.78, 5.82, 21.5], [0.41, 1.44, 21.44], [-0.87, 3.7, 21.48], [-2.17, 5.87, 21.46], [3.01, 1.43, 21.48], [1.75, 3.52, 21.5], [0.4, 5.75, 21.46], [5.54, 1.46, 21.46], [4.34, 3.64, 21.6], [2.89, 5.7, 21.6], [1.63, 7.96, 21.48], [-6.3, 6.56, 19.22], [5.71, 5.42, 19.2], [6.29, 2.88, 19.21], [0.62, 6.95, 19.21], [3.18, 6.23, 19.2], [3.74, 3.63, 19.2], [-1.93, 7.63, 19.21], [1.25, 4.4, 19.21], [1.86, 1.82, 19.22], [-3.76, 5.81, 19.21], [-1.25, 5.08, 19.21], [-0.64, 2.51, 19.22], [7.98, 2.87, 0.18], [-2.15, 2.9, 0.22], [-3.43, 5.12, 0.23], [1.65, 0.72, 0.18], [0.36, 2.87, 0.17], [-0.91, 5.08, 0.19], [-2.12, 7.28, 0.19], [2.93, 2.88, 0.22], [1.61, 5.03, 0.23], [0.39, 7.23, 0.19], [5.49, 2.87, 0.24], [4.18, 5.07, 0.28], [2.9, 7.25, 0.22], [-5.95, 6.51, 2.26], [-0.91, 2.12, 2.26], [-2.18, 4.33, 2.27], [-3.43, 6.54, 2.27], [1.61, 2.14, 2.26], [0.33, 4.31, 2.26], [-0.91, 6.51, 2.25], [4.16, 2.14, 2.27], [2.88, 4.32, 2.28], [1.62, 6.5, 2.27], [6.7, 2.12, 2.27], [5.42, 4.32, 2.29], [4.15, 6.52, 2.29], [-2.2, 5.77, 4.32], [2.85, 1.39, 4.33], [1.58, 3.57, 4.32], [0.33, 5.76, 4.31], [5.39, 1.38, 4.32], [4.12, 3.58, 4.34], [2.86, 5.77, 4.33], [1.6, 7.95, 4.33], [6.66, 3.56, 4.34], [-3.46, 3.57, 4.34], [-4.72, 5.77, 4.34], [0.33, 1.38, 4.33], [-0.94, 3.56, 4.32], [-0.96, 5.01, 6.36], [-2.24, 7.21, 6.37], [2.82, 2.83, 6.39], [1.57, 5.02, 6.37], [0.3, 7.21, 6.36], [5.35, 2.82, 6.39], [4.11, 5.02, 6.39], [2.85, 7.21, 6.39], [7.89, 2.81, 6.41], [-2.22, 2.8, 6.4], [-3.47, 5.01, 6.39], [1.57, 0.64, 6.41], [0.3, 2.82, 6.39], [0.3, 4.27, 8.42], [-1.02, 6.46, 8.38], [4.03, 2.09, 8.45], [2.82, 4.28, 8.43], [1.53, 6.5, 8.38], [6.56, 2.08, 8.45], [5.33, 4.25, 8.48], [4.11, 6.46, 8.46], [-6.04, 6.45, 8.5], [-0.98, 2.05, 8.48], [-2.22, 4.22, 8.43], [-3.52, 6.45, 8.46], [1.53, 2.08, 8.48], [7.82, 3.25, 12.81], [4.7, 6.6, 12.86], [5.3, 4.0, 12.84], [-0.34, 8.02, 12.83], [2.14, 7.27, 12.82], [2.74, 4.67, 12.8], [3.42, 2.18, 12.82], [0.22, 5.43, 12.84], [0.84, 2.88, 12.82], [1.5, 0.37, 12.82], [-2.3, 6.23, 12.84], [-1.7, 3.64, 12.83], [2.55, 8.74, 14.94], [5.7, 5.45, 14.97], [6.33, 2.91, 14.95], [0.66, 6.91, 14.92], [3.18, 6.18, 14.95], [3.8, 3.64, 14.96], [-1.88, 7.66, 14.93], [1.28, 4.36, 14.94], [1.91, 1.82, 14.94], [-3.78, 5.84, 14.96], [-1.25, 5.09, 14.92], [-0.62, 2.54, 14.94], [7.8, 3.26, 17.1], [4.65, 6.55, 17.11], [5.26, 3.99, 17.12], [-0.42, 8.0, 17.08], [2.11, 7.28, 17.1], [2.74, 4.74, 17.11], [3.37, 2.17, 17.1], [0.21, 5.46, 17.08], [0.84, 2.91, 17.1], [-4.84, 6.92, 17.1], [-2.3, 6.19, 17.08], [-1.68, 3.63, 17.1], [1.41, 8.0, 10.53], [-3.45, 3.46, 10.55], [-0.85, 3.51, 10.5], [-4.82, 5.66, 10.56], [2.74, 1.24, 10.55], [-2.26, 5.58, 10.45], [5.16, 1.3, 10.48], [1.6, 3.58, 10.52], [4.03, 3.52, 10.57], [0.22, 5.81, 10.4], [6.55, 3.53, 10.56], [2.67, 5.79, 10.39], [0.29, 1.34, 10.59], [3.59, 5.84, 11.76]]}, "run_times": ["search for forms and paths on the learned potential PET-MAD, 16 runs (108 to 140 atoms): 2 to 1,701 s each on 8 vCPUs (AMD EPYC, Intel Xeon).", "search for forms and paths on the learned potential PET-MAD (140 atoms): 4,489 s on 16 vCPUs (AMD EPYC).", "force constants on the learned potential PET-MAD, from which DFT's optimiser starts, 8 runs (139 to 140 atoms): 50 to 227 s each on 8 vCPUs (AMD EPYC, Intel Xeon).", "r²SCAN relaxations of forms, paths and saddles in the DFT code, 13 runs (139 to 140 atoms): 10 to 131 s each on one H100.", "r²SCAN single point, with a search for lower electronic states, in the DFT code, 13 runs (108 to 140 atoms): 42 to 92 s each on one H100.", "PBEsol stresses of the perfect crystal, for its lattice, in the DFT code (1 atoms): 4 s on 16 vCPUs (AMD EPYC).", "PBEsol single point, with a search for lower electronic states, in the DFT code, 7 runs (108 to 140 atoms): 22 to 54 s each on one H100.", "RPBE stresses of the perfect crystal, for its lattice, in the DFT code (1 atoms): 5 s on 16 vCPUs (AMD EPYC).", "RPBE single point, with a search for lower electronic states, in the DFT code, 7 runs (108 to 140 atoms): 26 to 35 s each on one H100.", "r²SCAN single point, with a search for lower electronic states, in the DFT code, 5 runs (108 to 139 atoms): 494 to 1,793 s each on 16 vCPUs (AMD EPYC, AMD EPYC 9755).", "PBEsol single point, with a search for lower electronic states, in the DFT code, 3 runs (109 to 139 atoms): 425 to 664 s each on 16 vCPUs (AMD EPYC, AMD EPYC 9755).", "RPBE single point, with a search for lower electronic states, in the DFT code, 3 runs (109 to 139 atoms): 459 to 917 s each on 16 vCPUs (Intel Xeon, Intel Xeon 6975P-C, Intel Xeon Platinum 8375C).", "r²SCAN relaxations of forms, paths and saddles in the DFT code, 4 runs (108 to 109 atoms): 180 to 434 s each on 8 vCPUs (AMD EPYC, AMD EPYC 9755)."]}